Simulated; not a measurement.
{"material": "Fm-3m ThGe(100) on C2/m Lu₂Si₂O₇(010)", "family": "metals on semiconductors and insulators", "design": {"substrate": "Lu2Si2O7", "film": "ThGe", "fit": 1}, "method": "One abrupt interface between two stoichiometric slabs in vacuum, at 0 K, with the film strained to the substrate. Indices are on the axes of each space group's standard setting. Each crystal was relaxed beforehand in r²SCAN+rVV10 in VASP. The learned potential PET-MAD ranked its faces and endings, and with D3 chose the arrangement, and but for magnetic metals and some other magnets set the film's thinning and inner displacements and each slab's far face, which DFT holds as they are. r²SCAN+rVV10 in our DFT code (PAW, 480 eV, dipole correction) relaxed up to 6 Å on each side of the interface, and the same atoms of each slab alone, for up to three pairs of endings. The values are those of the pair with the highest work of separation less the cost of its two cuts, which is the potential's less what the bare slabs gain in DFT. Band edges are those of the unstrained bulk crystals in HSE06, plus any spin–orbit shift from r²SCAN in VASP, lined up by the atoms' potentials in each slab's middle, and followed to the interface along any field there.", "check_against_measurements": {"summary": "The barriers were compared with published measurements on 249 pairs, whatever face was measured and with a pair's two barriers related by its measured gap, and were 0.45 eV off for electrons and 0.53 for holes (root mean square), with the largest misses on wide gaps. Their differences between two substrates under one metal beat predicting none, though for electrons only narrowly without the gaps of over 5 eV, but those between two metals on one substrate didn't: they were 0.44 eV off against 0.38, though 70% of those measured at 0.2 eV or more had the right sign. The works were compared with those of 62 pairs, mostly from liquid drops on ceramics or glass and then raised by 28% (the median by which the solid metals' calculated surface energies exceed their liquids' measured surface tensions), and were 0.76 J/m² too high on average, most of all on nitrides, SiC and diamond, and their differences were worse than predicting none (1.04 against 0.54 J/m²). The dipole is unchecked. Where two metals' barriers were calculated to differ by 0.65 eV or more, the measured difference was typically a third of that, so a ranking of metals is the calculation's, and may not hold in real contacts. The 25 electron barriers that were calculated at 0.6 eV or less, with 1.5 eV or more for holes, were 0.5 eV too low on average. About a fifth of the library was added after this comparison: most of its magnets, ordered alloys and semimetals, every crystal of over 24 atoms, and those with Pr, Nd or a noble gas. Eleven electron barriers with those metals, seven of them Cr's, were then 0.77 eV off, or 0.43 without Cr on BN, which was 2.2 eV too low. Three more were stopped unfinished.", "properties": {"electron barrier": {"bar": "missed, with an error in a change of substrate of 0.63 eV, against a bar of 0.40 and 1.31 for predicting no change", "least_change_taken_as_resolved": "0.65 eV"}, "hole barrier": {"bar": "missed, with an error in a change of substrate of 0.80 eV, against a bar of 0.40 and 1.71 for predicting no change", "least_change_taken_as_resolved": "0.8 eV"}}, "failed": {"a barrier's change between two metals on one substrate": "an error of 0.44 eV, against a bar of 0.40 and 0.38 for predicting no change", "work of separation": "an error in a change of 1.04 J/m², against a bar of 0.45 and 0.54 for predicting no change"}}, "known_limit": "Against measurements of liquid metals on crystals with a gap, this method's works of separation did worse than predicting no change. They are those of ideal, clean faces, and can be many times the measured ones, above all on diamond, SiC and nitrides. Where our DFT code holds a lanthanide's 4f shell in the core, it uses pslibrary's PAW files with an added f projector. That projector was set by agreement with VASP, so a repeat in VASP isn't wholly independent.", "warnings": ["The 4f electrons of Lu are held in the core, as for a trivalent atom, by pslibrary's PAW files with an added f projector that was set by agreement with VASP.", "Nothing tests how far the two crystals would react in time, or whether this interface could be grown. Other faces, endings or oxygen contents can give very different values."], "substrate": {"formula": "Lu2Si2O7", "space_group": "C2/m", "lattice_lengths_A": [6.701, 8.735, 4.699], "face": "(010)", "cells_in_the_ending": 1, "outer_planes_before_relaxing": "Lu, O₂ at 0.3 Å, Si₂O₃ at 1.7 Å", "on_the_relaxed_bare_face": "each element's outermost atom lies at a depth of 0.0 Å for Lu, 0.0 Å for O and 1.4 Å for Si", "hse06_gap_eV": 6.72, "r2scan_rvv10_gap_without_spin_orbit_coupling_eV": 5.47, "spin_orbit_coupling_included": true, "bare_ionisation_energy_eV": 6.61, "bare_electron_affinity_eV": -0.11}, "film": {"formula": "ThGe", "space_group": "Fm-3m", "lattice_lengths_A": [6.074, 6.074, 6.074], "face": "(100)", "cells_in_the_ending": 1, "outer_planes_before_relaxing": "ThGe, ThGe at 3.0 Å", "on_the_relaxed_bare_face": "each element's outermost atom lies at a depth of 0.0 Å for Ge and 0.1 Å for Th", "note": "The lattice lengths are the unstrained crystal's, and the bare levels the strained film's.", "bare_work_function_eV": 3.79}, "fit": "7 cells of ThGe(100) on 4 of Lu₂Si₂O₇(010), with [01-3] along [001], in 123.2 Å² and 276 atoms; the film is strained by −2.1% and −2.5% in the plane and +0.4% along its normal", "values": {"electron_barrier_eV": 1.99, "hole_barrier_eV": 4.73, "work_of_separation_J_per_m2": 1.57, "shortest_distance_across_A": 2.49, "interface_dipole_eV": 1.91}, "standard_errors": {}, "definitions": {"electron_barrier_eV": "The substrate's conduction edge less the Fermi level.", "hole_barrier_eV": "The Fermi level less the substrate's valence edge.", "work_of_separation_J_per_m2": "The energy to part the interface into two relaxed slabs, with the film still strained.", "shortest_distance_across_A": "The shortest distance between an atom of the substrate and one of the film.", "interface_dipole_eV": "How far joining raises the film's levels against the substrate's, from where a common vacuum level puts them."}, "search": ["the learned potential PET-MAD, with D3's dispersion, relaxed 32 placings, and has a work of separation of 1.65 J/m² for this one", "Lu₂Si₂O₇ ends, before relaxing and in one cell of its face, in Lu, O₂ at 0.3 Å, Si₂O₃ at 1.7 Å", "ThGe ends, before relaxing and in one cell of its face, in ThGe, ThGe at 3.0 Å"], "other_endings": [], "bonding": "shortest distance across 2.49 Å (Th–O, the film's atom first); contacts within 1.17 times their covalent radii and 0.7 Å of both atoms' shortest: Th–O 6.5 per nm² at 2.49–2.70 Å, Ge–Lu 4.9 per nm² at 2.73–3.39 Å", "structure": {"cell_A": [[-9.399, 0.0, 0.0], [-1.882, -13.103, 0.0], [0.0, 0.0, 46.08]], "symbols": "Lu O O Si Si O O O O O Lu Lu O O Si Si O O O O O Lu Lu O O Si Si O O O O O Lu Lu O O Si Si O O O O O Lu Lu O O Si Si O O O O O Lu Lu O O Si Si O O O O O Lu Lu O O Si Si O O O O O Lu Lu O O Si Si O O O O O Lu Lu O O Si Si O O O O O Lu Lu O O Si Si O O O O O Lu Lu O O Si Si O O O O O Lu Lu O O Si Si O O O O O Lu Lu O O Si Si O O O O O Lu Lu O O Si Si O O O O O Lu Lu O O Si Si O O O O O Lu Lu O O Si Si O O O O O Lu Lu O O Si Si O O O O O Lu Lu O O Si Si O O O O O Lu Lu O O Si Si O O O O O Lu Lu O O Si Si O O O O O Lu Th Ge Th Ge Th Ge Th Ge Th Ge Th Ge Th Ge Th Ge Th Ge Th Ge Th Ge Th Ge Th Ge Th Ge Th Ge Th Ge Th Ge Th Ge Th Ge Th Ge Th Ge Th Ge Th Ge Th Ge Th Ge Th Ge Th Ge Th Ge", "substrate_atoms": 220, "positions_from_the_learned_potential_A": [[-4.0, -3.28, 6.93], [-7.17, -4.79, 6.94], [-5.51, -1.76, 6.94], [-6.3, -1.44, 8.3], [-6.39, -5.12, 8.3], [-5.64, -6.55, 8.32], [-7.57, -2.47, 8.46], [-5.11, -4.09, 8.46], [-5.39, -1.54, 9.66], [-7.3, -5.02, 9.66], [-3.99, -3.28, 10.15], [-7.99, -6.55, 11.05], [-7.99, -1.71, 11.47], [-4.7, -4.84, 11.47], [-5.62, -4.73, 12.8], [-7.07, -1.82, 12.8], [-6.34, -3.28, 12.8], [-6.82, -5.81, 12.8], [-5.86, -0.74, 12.8], [-4.69, -4.83, 14.14], [-8.0, -1.72, 14.14], [-7.99, -6.55, 14.49], [-8.69, -3.28, 15.49], [-7.3, -5.0, 15.83], [-5.39, -1.55, 15.83], [-6.32, -1.45, 17.17], [-6.37, -5.1, 17.17], [-5.64, -6.55, 17.17], [-7.53, -2.53, 17.17], [-5.16, -4.02, 17.17], [-5.39, -1.55, 18.51], [-7.3, -5.0, 18.51], [-8.69, -3.28, 18.86], [-7.99, -6.55, 19.86], [-8.0, -1.72, 20.2], [-4.69, -4.83, 20.2], [-5.62, -4.73, 21.54], [-7.07, -1.82, 21.54], [-6.34, -3.28, 21.54], [-6.82, -5.81, 21.54], [-5.86, -0.74, 21.54], [-4.69, -4.81, 22.89], [-7.96, -1.69, 22.89], [-7.99, -6.57, 23.28], [-8.64, -3.29, 24.14], [-7.27, -5.04, 24.66], [-5.3, -1.54, 24.75], [-6.31, -1.49, 26.04], [-6.39, -5.13, 26.05], [-5.64, -6.55, 26.07], [-7.5, -2.59, 25.87], [-5.15, -4.06, 26.0], [-5.6, -1.73, 27.48], [-7.33, -5.01, 27.4], [-8.76, -3.3, 27.4], [-8.7, -3.28, 6.93], [-2.47, -4.79, 6.94], [-0.81, -1.76, 6.94], [-1.6, -1.44, 8.3], [-1.69, -5.12, 8.3], [-10.34, -6.55, 8.32], [-2.87, -2.47, 8.46], [-9.81, -4.09, 8.46], [-0.69, -1.54, 9.66], [-2.6, -5.02, 9.66], [-8.69, -3.28, 10.15], [-3.29, -6.55, 11.05], [-3.29, -1.71, 11.47], [-9.4, -4.84, 11.47], [-0.92, -4.73, 12.8], [-2.37, -1.82, 12.8], [-1.65, -3.28, 12.8], [-2.13, -5.81, 12.8], [-1.17, -0.74, 12.8], [-9.39, -4.83, 14.14], [-3.3, -1.72, 14.14], [-3.29, -6.55, 14.49], [-4.0, -3.28, 15.49], [-2.6, -5.0, 15.83], [-0.69, -1.55, 15.83], [-1.62, -1.45, 17.17], [-1.67, -5.1, 17.17], [-0.94, -6.55, 17.17], [-2.83, -2.53, 17.17], [-9.86, -4.02, 17.17], [-0.69, -1.55, 18.51], [-2.6, -5.0, 18.51], [-4.0, -3.28, 18.86], [-3.29, -6.55, 19.86], [-3.3, -1.72, 20.2], [-9.39, -4.83, 20.2], [-0.92, -4.73, 21.54], [-2.37, -1.82, 21.54], [-1.65, -3.28, 21.54], [-2.13, -5.81, 21.54], [-1.17, -0.74, 21.54], [-9.41, -4.86, 22.88], [-3.29, -1.73, 22.89], [-3.3, -6.53, 23.28], [-3.97, -3.28, 24.26], [-2.69, -5.1, 24.88], [-0.65, -1.54, 24.6], [-1.54, -1.34, 25.94], [-1.62, -5.09, 26.12], [-10.34, -6.55, 26.27], [-2.78, -2.4, 25.91], [-9.8, -4.09, 25.75], [-0.55, -1.42, 27.24], [-2.13, -4.49, 27.56], [-3.93, -3.21, 27.52], [-2.59, -9.83, 6.93], [-5.76, -11.34, 6.94], [-4.1, -8.31, 6.94], [-4.89, -7.99, 8.3], [-4.98, -11.67, 8.3], [-2.35, -0.0, 8.32], [-6.17, -9.02, 8.46], [-3.7, -10.64, 8.46], [-3.98, -8.09, 9.66], [-5.89, -11.57, 9.66], [-2.58, -9.83, 10.15], [-4.7, -0.0, 11.05], [-6.58, -8.26, 11.47], [-3.29, -11.39, 11.47], [-4.21, -11.28, 12.8], [-5.66, -8.38, 12.8], [-4.94, -9.83, 12.8], [-5.42, -12.36, 12.8], [-4.46, -7.29, 12.8], [-3.28, -11.38, 14.14], [-6.59, -8.27, 14.14], [-6.58, -13.1, 14.49], [-7.29, -9.83, 15.49], [-5.89, -11.55, 15.83], [-3.99, -8.11, 15.83], [-4.91, -8.0, 17.17], [-4.96, -11.65, 17.17], [-4.23, -13.1, 17.17], [-6.12, -9.09, 17.17], [-3.75, -10.57, 17.17], [-3.99, -8.11, 18.51], [-5.89, -11.55, 18.51], [-7.29, -9.83, 18.86], [-6.58, -13.1, 19.86], [-6.59, -8.27, 20.2], [-3.28, -11.38, 20.2], [-4.21, -11.28, 21.54], [-5.66, -8.38, 21.54], [-4.94, -9.83, 21.54], [-5.42, -12.36, 21.54], [-4.46, -7.29, 21.54], [-3.33, -11.41, 22.89], [-6.59, -8.29, 22.89], [-6.58, -13.1, 23.27], [-7.31, -9.82, 24.26], [-5.97, -11.56, 24.75], [-4.02, -8.07, 24.66], [-4.89, -7.97, 26.05], [-4.97, -11.62, 26.04], [-4.16, -13.01, 25.94], [-6.14, -9.04, 26.0], [-3.78, -10.51, 25.88], [-3.95, -8.09, 27.4], [-5.69, -11.37, 27.48], [-7.36, -9.9, 27.52], [-7.29, -9.83, 6.93], [-10.46, -11.34, 6.94], [-8.8, -8.31, 6.94], [-9.59, -7.99, 8.3], [-9.68, -11.67, 8.3], [-7.05, -0.0, 8.32], [-1.47, -9.02, 8.46], [-8.4, -10.64, 8.46], [-8.68, -8.09, 9.66], [-10.59, -11.57, 9.66], [-7.28, -9.83, 10.15], [-0.0, -0.0, 11.05], [-1.88, -8.26, 11.47], [-7.99, -11.39, 11.47], [-8.91, -11.28, 12.8], [-10.36, -8.38, 12.8], [-9.64, -9.83, 12.8], [-10.12, -12.36, 12.8], [-9.16, -7.29, 12.8], [-7.98, -11.38, 14.14], [-1.89, -8.27, 14.14], [-1.88, -13.1, 14.49], [-2.59, -9.83, 15.49], [-10.59, -11.55, 15.83], [-8.68, -8.11, 15.83], [-9.61, -8.0, 17.17], [-9.66, -11.65, 17.17], [-8.93, -13.1, 17.17], [-1.42, -9.09, 17.17], [-8.45, -10.57, 17.17], [-8.68, -8.11, 18.51], [-10.59, -11.55, 18.51], [-2.59, -9.83, 18.86], [-1.88, -13.1, 19.86], [-1.89, -8.27, 20.2], [-7.98, -11.38, 20.2], [-8.91, -11.28, 21.54], [-10.36, -8.38, 21.54], [-9.64, -9.83, 21.54], [-10.12, -12.36, 21.54], [-9.16, -7.29, 21.54], [-7.99, -11.37, 22.89], [-1.88, -8.24, 22.88], [-0.0, -0.0, 23.23], [-2.65, -9.81, 24.14], [-10.64, -11.56, 24.6], [-8.59, -8.01, 24.89], [-9.66, -8.02, 26.12], [-9.74, -11.76, 25.94], [-7.12, -0.09, 25.94], [-1.48, -9.02, 25.74], [-8.51, -10.7, 25.9], [-9.17, -8.61, 27.56], [-10.73, -11.68, 27.24], [-2.52, -9.8, 27.4], [-2.81, -0.94, 38.95], [-9.39, -0.0, 39.15], [-9.39, -0.0, 35.99], [-2.82, -0.93, 36.01], [-2.8, -0.96, 32.94], [-1.88, -13.1, 32.8], [-1.88, -13.1, 29.18], [-2.83, -1.1, 29.79], [-4.69, -4.68, 38.95], [-1.87, -3.74, 39.15], [-1.87, -3.74, 35.99], [-4.7, -4.68, 36.01], [-4.71, -4.66, 32.99], [-1.88, -3.74, 33.04], [-1.85, -3.85, 30.12], [-4.71, -4.58, 29.93], [-8.45, -2.81, 38.95], [-5.63, -1.87, 39.15], [-5.63, -1.87, 35.99], [-8.46, -2.81, 36.01], [-8.45, -2.8, 33.02], [-5.64, -1.83, 32.97], [-5.73, -1.72, 29.97], [-8.48, -2.76, 30.05], [-6.57, -8.43, 38.95], [-3.75, -7.49, 39.15], [-3.75, -7.49, 35.99], [-6.58, -8.42, 36.01], [-6.57, -8.44, 32.99], [-3.76, -7.48, 32.92], [-3.83, -7.48, 29.82], [-6.57, -8.51, 29.93], [-10.33, -6.55, 38.95], [-7.51, -5.62, 39.15], [-7.51, -5.62, 35.99], [-10.34, -6.55, 36.01], [-10.34, -6.55, 33.02], [-7.51, -5.61, 32.92], [-7.46, -5.62, 29.83], [-0.94, -6.55, 29.94], [-8.45, -12.17, 38.95], [-5.63, -11.23, 39.15], [-5.63, -11.23, 35.99], [-8.46, -12.16, 36.01], [-8.47, -12.14, 32.94], [-5.64, -11.26, 32.98], [-5.55, -11.37, 29.97], [-8.45, -11.99, 29.79], [-2.81, -10.3, 38.95], [-9.39, -9.36, 39.15], [-9.39, -9.36, 35.99], [-2.82, -10.29, 36.01], [-2.82, -10.29, 33.02], [-9.4, -9.34, 33.04], [-9.44, -9.24, 30.12], [-2.8, -10.33, 30.05]], "relaxed_positions_A": [[-4.0, -3.28, 6.93], [-7.17, -4.79, 6.94], [-5.51, -1.76, 6.94], [-6.3, -1.44, 8.3], [-6.39, -5.12, 8.3], [-5.64, -6.55, 8.32], [-7.57, -2.47, 8.46], [-5.11, -4.09, 8.46], [-5.39, -1.54, 9.66], [-7.3, -5.02, 9.66], [-3.99, -3.28, 10.15], [-7.99, -6.55, 11.05], [-7.99, -1.71, 11.47], [-4.7, -4.84, 11.47], [-5.62, -4.73, 12.8], [-7.07, -1.82, 12.8], [-6.34, -3.28, 12.8], [-6.82, -5.81, 12.8], [-5.86, -0.74, 12.8], [-4.69, -4.83, 14.14], [-8.0, -1.72, 14.14], [-7.99, -6.55, 14.49], [-8.69, -3.28, 15.49], [-7.3, -5.0, 15.83], [-5.39, -1.55, 15.83], [-6.32, -1.45, 17.17], [-6.37, -5.1, 17.17], [-5.64, -6.55, 17.17], [-7.53, -2.53, 17.17], [-5.16, -4.02, 17.17], [-5.39, -1.55, 18.51], [-7.3, -5.0, 18.51], [-8.69, -3.28, 18.86], [-7.99, -6.55, 19.86], [-8.0, -1.72, 20.2], [-4.69, -4.83, 20.2], [-5.62, -4.73, 21.54], [-7.07, -1.82, 21.54], [-6.34, -3.28, 21.54], [-6.82, -5.81, 21.54], [-5.86, -0.74, 21.54], [-4.67, -4.82, 22.87], [-7.98, -1.69, 22.87], [-7.99, -6.57, 23.26], [-8.65, -3.28, 24.13], [-7.29, -5.02, 24.6], [-5.3, -1.55, 24.68], [-6.31, -1.48, 25.97], [-6.4, -5.13, 25.98], [-5.64, -6.55, 25.97], [-7.51, -2.57, 25.81], [-5.16, -4.06, 25.91], [-5.58, -1.74, 27.41], [-7.33, -4.98, 27.32], [-8.74, -3.28, 27.34], [-8.7, -3.28, 6.93], [-2.47, -4.79, 6.94], [-0.81, -1.76, 6.94], [-1.6, -1.44, 8.3], [-1.69, -5.12, 8.3], [-10.34, -6.55, 8.32], [-2.87, -2.47, 8.46], [-9.81, -4.09, 8.46], [-0.69, -1.54, 9.66], [-2.6, -5.02, 9.66], [-8.69, -3.28, 10.15], [-3.29, -6.55, 11.05], [-3.29, -1.71, 11.47], [-9.4, -4.84, 11.47], [-0.92, -4.73, 12.8], [-2.37, -1.82, 12.8], [-1.65, -3.28, 12.8], [-2.13, -5.81, 12.8], [-1.17, -0.74, 12.8], [-9.39, -4.83, 14.14], [-3.3, -1.72, 14.14], [-3.29, -6.55, 14.49], [-4.0, -3.28, 15.49], [-2.6, -5.0, 15.83], [-0.69, -1.55, 15.83], [-1.62, -1.45, 17.17], [-1.67, -5.1, 17.17], [-0.94, -6.55, 17.17], [-2.83, -2.53, 17.17], [-9.86, -4.02, 17.17], [-0.69, -1.55, 18.51], [-2.6, -5.0, 18.51], [-4.0, -3.28, 18.86], [-3.29, -6.55, 19.86], [-3.3, -1.72, 20.2], [-9.39, -4.83, 20.2], [-0.92, -4.73, 21.54], [-2.37, -1.82, 21.54], [-1.65, -3.28, 21.54], [-2.13, -5.81, 21.54], [-1.17, -0.74, 21.54], [-9.39, -4.86, 22.87], [-3.31, -1.73, 22.87], [-3.29, -6.53, 23.26], [-3.97, -3.28, 24.24], [-2.68, -5.08, 24.78], [-0.66, -1.55, 24.54], [-1.56, -1.36, 25.89], [-1.63, -5.09, 26.05], [-10.34, -6.55, 26.17], [-2.79, -2.43, 25.87], [-9.81, -4.07, 25.72], [-0.56, -1.45, 27.19], [-2.22, -4.55, 27.48], [-3.96, -3.25, 27.44], [-2.59, -9.83, 6.93], [-5.76, -11.34, 6.94], [-4.1, -8.31, 6.94], [-4.89, -7.99, 8.3], [-4.98, -11.67, 8.3], [-2.35, -0.0, 8.32], [-6.17, -9.02, 8.46], [-3.7, -10.64, 8.46], [-3.98, -8.09, 9.66], [-5.89, -11.57, 9.66], [-2.58, -9.83, 10.15], [-4.7, -0.0, 11.05], [-6.58, -8.26, 11.47], [-3.29, -11.39, 11.47], [-4.21, -11.28, 12.8], [-5.66, -8.38, 12.8], [-4.94, -9.83, 12.8], [-5.42, -12.36, 12.8], [-4.46, -7.29, 12.8], [-3.28, -11.38, 14.14], [-6.59, -8.27, 14.14], [-6.58, -13.1, 14.49], [-7.29, -9.83, 15.49], [-5.89, -11.55, 15.83], [-3.99, -8.11, 15.83], [-4.91, -8.0, 17.17], [-4.96, -11.65, 17.17], [-4.23, -13.1, 17.17], [-6.12, -9.09, 17.17], [-3.75, -10.57, 17.17], [-3.99, -8.11, 18.51], [-5.89, -11.55, 18.51], [-7.29, -9.83, 18.86], [-6.58, -13.1, 19.86], [-6.59, -8.27, 20.2], [-3.28, -11.38, 20.2], [-4.21, -11.28, 21.54], [-5.66, -8.38, 21.54], [-4.94, -9.83, 21.54], [-5.42, -12.36, 21.54], [-4.46, -7.29, 21.54], [-3.3, -11.41, 22.87], [-6.61, -8.29, 22.87], [-6.58, -13.1, 23.25], [-7.31, -9.83, 24.24], [-5.98, -11.56, 24.68], [-3.99, -8.08, 24.6], [-4.88, -7.97, 25.98], [-4.97, -11.62, 25.97], [-4.19, -13.03, 25.87], [-6.12, -9.04, 25.91], [-3.77, -10.54, 25.81], [-3.95, -8.12, 27.32], [-5.7, -11.36, 27.41], [-7.32, -9.85, 27.44], [-7.29, -9.83, 6.93], [-10.46, -11.34, 6.94], [-8.8, -8.31, 6.94], [-9.59, -7.99, 8.3], [-9.68, -11.67, 8.3], [-7.05, -0.0, 8.32], [-1.47, -9.02, 8.46], [-8.4, -10.64, 8.46], [-8.68, -8.09, 9.66], [-10.59, -11.57, 9.66], [-7.28, -9.83, 10.15], [-0.0, -0.0, 11.05], [-1.88, -8.26, 11.47], [-7.99, -11.39, 11.47], [-8.91, -11.28, 12.8], [-10.36, -8.38, 12.8], [-9.64, -9.83, 12.8], [-10.12, -12.36, 12.8], [-9.16, -7.29, 12.8], [-7.98, -11.38, 14.14], [-1.89, -8.27, 14.14], [-1.88, -13.1, 14.49], [-2.59, -9.83, 15.49], [-10.59, -11.55, 15.83], [-8.68, -8.11, 15.83], [-9.61, -8.0, 17.17], [-9.66, -11.65, 17.17], [-8.93, -13.1, 17.17], [-1.42, -9.09, 17.17], [-8.45, -10.57, 17.17], [-8.68, -8.11, 18.51], [-10.59, -11.55, 18.51], [-2.59, -9.83, 18.86], [-1.88, -13.1, 19.86], [-1.89, -8.27, 20.2], [-7.98, -11.38, 20.2], [-8.91, -11.28, 21.54], [-10.36, -8.38, 21.54], [-9.64, -9.83, 21.54], [-10.12, -12.36, 21.54], [-9.16, -7.29, 21.54], [-7.97, -11.38, 22.87], [-1.89, -8.24, 22.87], [-0.0, 0.0, 23.22], [-2.63, -9.82, 24.13], [-10.62, -11.55, 24.54], [-8.6, -8.02, 24.78], [-9.65, -8.01, 26.05], [-9.72, -11.74, 25.89], [-7.09, -0.07, 25.87], [-1.47, -9.03, 25.72], [-8.49, -10.67, 25.86], [-9.06, -8.55, 27.48], [-10.72, -11.65, 27.19], [-2.54, -9.82, 27.34], [-2.82, -0.94, 38.95], [-9.4, 0.0, 39.15], [-9.4, 0.0, 35.99], [-2.82, -0.93, 36.01], [-2.79, -0.94, 32.92], [-1.88, -13.1, 32.92], [-1.88, -13.1, 29.14], [-2.8, -1.09, 29.77], [-4.7, -4.68, 38.95], [-1.88, -3.74, 39.15], [-1.88, -3.74, 35.99], [-4.7, -4.68, 36.01], [-4.71, -4.68, 32.95], [-1.88, -3.74, 33.0], [-1.86, -3.84, 30.05], [-4.74, -4.59, 29.91], [-8.46, -2.81, 38.95], [-5.64, -1.87, 39.15], [-5.64, -1.87, 35.99], [-8.46, -2.8, 36.01], [-8.46, -2.79, 32.99], [-5.64, -1.85, 32.94], [-5.7, -1.73, 29.9], [-8.47, -2.78, 30.01], [-6.58, -8.42, 38.95], [-3.76, -7.49, 39.15], [-3.76, -7.49, 35.99], [-6.58, -8.42, 36.01], [-6.57, -8.42, 32.95], [-3.76, -7.48, 32.9], [-3.8, -7.47, 29.74], [-6.54, -8.51, 29.91], [-10.34, -6.55, 38.95], [-7.52, -5.61, 39.15], [-7.52, -5.61, 35.99], [-10.34, -6.55, 36.01], [-10.34, -6.55, 32.98], [-7.52, -5.61, 32.9], [-7.48, -5.63, 29.74], [-0.94, -6.55, 29.95], [-8.46, -12.17, 38.95], [-5.64, -11.23, 39.15], [-5.64, -11.23, 35.99], [-8.46, -12.16, 36.01], [-8.48, -12.16, 32.92], [-5.64, -11.25, 32.94], [-5.58, -11.37, 29.9], [-8.48, -12.01, 29.77], [-2.82, -10.3, 38.95], [-9.4, -9.36, 39.15], [-9.4, -9.36, 35.99], [-2.82, -10.29, 36.01], [-2.82, -10.31, 32.99], [-9.4, -9.36, 33.0], [-9.42, -9.26, 30.05], [-2.81, -10.32, 30.01]], "largest_force_eV_per_A": 0.075}, "run_times": ["structure search with the learned potential PET-MAD and D3 (276 atoms): 1,052 s on 16 vCPUs (AMD EPYC).", "r²SCAN+rVV10 potentials and edges of a bulk crystal in our DFT code (11 atoms): 4 s on 16 vCPUs (AMD EPYC).", "HSE06 band edges of a bulk crystal in our DFT code (11 atoms): 17 s on 16 vCPUs (AMD EPYC).", "r²SCAN+rVV10 relaxation of a slab in our DFT code, 3 runs (220 to 276 atoms): 1,430 to 10,470 s each on 16 vCPUs (Intel Xeon).", "r²SCAN+rVV10 single point of a slab in our DFT code, 2 runs (220 to 276 atoms): 787 to 5,332 s each on 60 vCPUs (Intel Xeon).", "r²SCAN+rVV10 relaxation of a slab in our DFT code (56 atoms): 172 s on 16 vCPUs (Intel Xeon).", "r²SCAN+rVV10 single point of a slab in our DFT code (56 atoms): 197 s on 16 vCPUs (Intel Xeon)."]}